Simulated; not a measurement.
{"what": "One Xe atom of 25 eV hits a monolayer of MoS₂, along the normal, as an ion from a plasma would", "aimed_at": "a point 0.1 Å from the highest Mo atom", "series": "Other records change one of the energy, the projectile, the angle, the aim and the surface.", "method": "Born–Oppenheimer dynamics on r²SCAN forces from plane-wave PAW DFT in VASP, at a cutoff of 400 eV, with the PAW files S_GW, Mo_sv_GW and Xe_GW, the Γ point, Gaussian smearing of 0.08 eV and no dipole correction. Our script moved the atoms by velocity Verlet, with a varying time step. The slab was relaxed in r²SCAN, to forces of 0.01 eV/Å, and starts at rest, with no thermal or zero-point motion. The Xe arrives as a neutral atom with 25 eV far from the surface, and stands for an ion that has been neutralised on its way in. Atoms over 7.1 Å to the side of the first contact have a weak friction, which takes up what would have spread sideways, unless the projectile has touched them or they're off their sites. Spin-polarised states are tried as atoms come loose. They're also tried every 70 steps while a bond is broken. If a trial's state is lower, and the atom or group that gains the moment is loose, that gets the difference back as motion, having been pulled back by too high a state. Otherwise the difference is lost. Whatever comes clear of the slab is taken out of the cell, and its energy is corrected for the rest of its way by calculating it and the slab apart. The run ends 60 fs after the last atom had 1 eV or was on its way out, or at a limit of time or steps. It goes on for up to 510 fs after the hardest collision while a halogen, or a projectile heavier than He, is driven in and most of the energy is potential, since it may then rebound. If a bond has changed, or the slab has gained or lost an atom, it's then relaxed with its back held, which is a sudden quench. Any fall to another spin state that VASP made by itself, between trials, counts in the total's error.", "surface": "The sheet has the bulk crystal's lattice, and hangs free. For this impact it was repeated sideways, to 2.25 times the area. The cell is Mo₃₆S₇₂, over 314 Å², and 3.1 Å thick.", "known_errors": "This is one trajectory, and no yield or mean. The first collision changes smoothly with the aim and the energy, but what leaves and what damage stays can change wholly with a shift of a few tenths of an Å, as a real surface's vibrations would bring. The surface is undamaged, where one under a plasma is soon disordered. The electrons stay in their ground state, so an ion's neutralisation energy and any heating of the electrons are left out. Along the part of its path that lies no more than 1 Å outside the slab, Lindhard and Scharff's formula puts the projectile's loss to them at 0.4 eV (2% of its energy), which is only a rough guide for so slow an atom. The usual cells' sizes and frictions were tested with the learned potential NEP89 and a ZBL repulsion, on 780 impacts of Ar at 25 to 75 eV on 13 surfaces, against cells of about 800 to 1,500 atoms, which for the amorphous ones were wider but no deeper. The projectile's fate was the same in 97%, and the energy that it kept differed by a mean 0.4% of the impact's. Where either cell lost an atom off its top, both lost as many in about 70%. The counts of broken bonds differed by 28% of their mean. The sheet has no substrate, which would stiffen it, and could catch or send back what passes through. This sort of impact hasn't been checked against measurements.", "doubts": ["Some of these results are doubtful; see the notes after them."], "depths": "Depths count down from the host's top, which is the highest atom of its own elements in the slab at rest, outside any loose molecule, and are negative above that. Bonds are judged by distance.", "first_atoms_near_the_line_of_flight_in_r²SCAN": [{"atom": "S", "depth_Å": 0.0, "off_the_line_by_Å": 1.77, "bonded_to": "3 Mo", "its_shortest_bond_Å": 2.4, "Bader_charge_e": -0.65}, {"atom": "S", "depth_Å": 0.0, "off_the_line_by_Å": 1.8, "bonded_to": "3 Mo", "its_shortest_bond_Å": 2.4, "Bader_charge_e": -0.65}, {"atom": "S", "depth_Å": 0.0, "off_the_line_by_Å": 1.93, "bonded_to": "3 Mo", "its_shortest_bond_Å": 2.4, "Bader_charge_e": -0.65}, {"atom": "Mo", "depth_Å": 1.56, "off_the_line_by_Å": 0.1, "bonded_to": "6 S", "its_shortest_bond_Å": 2.4, "Bader_charge_e": 1.29}], "outcome_in_r²SCAN": "The Xe is reflected, and keeps 5.20 eV (20.8% of its energy). Nothing else leaves within 700 fs. No bond is left broken or new.", "the_trajectory_in_r²SCAN": {"fs": 700, "steps": 179, "the_projectile's_greatest_depth_Å": -0.32, "its_closest_approaches_Å": {"Mo": 2.23, "S": 2.35}, "falls_to_a_lower_electronic_state": ["0.18 eV at 255 fs"], "what_came_clear": [{"what": "Xe", "through": "the top", "clear_after_fs": 304, "kinetic_energy_far_away_eV": 5.2, "degrees_from_the_normal": 5, "turned_by_degrees": 175, "cost_of_the_rest_of_its_way_when_taken_out_eV": 0.04}], "greatest_kinetic_energy_of_one_of_the_slab's_atoms_eV": {"S": {"in_the_trajectory": 1.5, "from_a_head-on_collision_of_two_free_atoms": 15.77}, "Mo": {"in_the_trajectory": 2.82, "from_a_head-on_collision_of_two_free_atoms": 24.4}}, "where_the_energy_is_at_the_end_eV": {"the_motion_of_all_that_left": 5.2, "the_motion_of_all_that_stayed": 6.53, "potential_energy": 7.15, "taken_up_by_friction": 5.7, "lost_in_changes_of_electronic_state": 0.18, "lost_by_the_total's_error": 0.25}, "some_steps": {"columns": ["fs", "the projectile's depth, Å", "its kinetic energy, eV", "its nearest atom, Å", "the slab's kinetic energy, eV", "the potential energy, eV"], "rows": [[1.3, -3.72, 25.03, "S 4.12", 0.0, -0.03], [11.6, -3.1, 24.93, "S 3.57", 0.0, 0.08], [22.4, -2.45, 24.08, "S 3.03", 0.01, 0.9], [33.5, -1.8, 20.6, "S 2.58", 0.24, 4.16], [46.4, -1.17, 12.15, "S 2.35", 1.94, 10.92], [69.2, -0.48, 2.31, "Mo 2.24", 5.55, 17.16], [111.6, -0.34, 0.21, "S 2.83", 5.8, 18.98], [196.6, -0.73, 1.34, "S 2.52", 4.83, 18.57], [230.5, -1.36, 3.86, "S 2.74", 6.19, 14.51], [255.4, -2.0, 4.95, "S 3.24", 6.58, 12.84], [303.7, -3.32, 5.23, "S 4.47", 5.67, 12.9], [346.1, null, null, null, 6.74, 11.53], [683.1, null, null, null, 6.5, 7.3]]}}, "the_hardest_collision": {"about": "The step with the greatest force on the projectile, before anything had left. Its potential energy counts from the slab at rest and the projectile far away, and is a single point in each method on r²SCAN's structures.", "fs": 46.4, "depth_Å": -1.17, "nearest_atom": "S", "distance_Å": 2.35, "r²SCAN_force_eV_per_Å": 16.7, "the_projectile's_kinetic_energy_eV": 12.15, "potential_energy_eV": {"r²SCAN": 10.92, "r²SCAN+rVV10": 10.64, "PBEsol": 9.64, "RPBE": 11.2}, "the_methods'_spread": "1.56 eV, which is 6% of the impact's energy"}, "starting_structure": {"about": "36 atoms at and beneath the first contact, relaxed in r²SCAN. All places are in Cartesian Å, with x and y from the aim, and z from the host's top. The line of flight crosses x = y = 0 at z = -1.56.", "cell": [[-19.039, 0.0, 0.0], [-9.52, -16.488, 0.0], [0.0, 0.0, 17.1]], "r²SCAN_gap_on_these_k-points_eV": 1.78, "atoms": ["S 1.49 -0.95 0.00", "S -0.09 1.80 0.00", "S -1.68 -0.95 0.00", "S 3.08 1.80 0.00", "S -0.09 -3.70 0.00", "S -3.27 1.80 0.00", "S 4.67 -0.95 0.00", "S 1.49 4.55 0.00", "S 3.08 -3.70 0.00", "S -1.68 4.55 0.00", "S -3.27 -3.70 0.00", "S -4.85 -0.95 0.00", "Mo -0.09 -0.03 -1.56", "Mo 3.08 -0.03 -1.56", "Mo 1.49 2.71 -1.56", "Mo 1.49 -2.78 -1.56", "Mo -1.68 2.71 -1.56", "Mo -1.68 -2.78 -1.56", "Mo -3.27 -0.03 -1.56", "Mo 4.67 2.71 -1.56", "Mo 4.67 -2.78 -1.56", "Mo -0.09 5.46 -1.56", "Mo -0.09 -5.53 -1.56", "Mo -4.85 2.71 -1.56", "S 1.49 -0.95 -3.11", "S -0.09 1.80 -3.11", "S -1.68 -0.95 -3.11", "S 3.08 1.80 -3.11", "S -0.09 -3.70 -3.11", "S -3.27 1.80 -3.11", "S 4.67 -0.95 -3.11", "S 1.49 4.55 -3.11", "S 3.08 -3.70 -3.11", "S -1.68 4.55 -3.11", "S -3.27 -3.70 -3.11", "S -4.85 -0.95 -3.11"]}, "notes_on_the_results": {"doubts": ["The run reached its limit of time at 700 fs, while an atom was still fast or loose or might rebound, so more might yet have happened."]}, "run_times": ["r²SCAN relaxation in VASP (108 atoms): 1,553 s on 32 vCPUs (AMD EPYC).", "single points of a free atom or molecule in VASP, in several spin states (r²SCAN) (1 atoms): 139 s on 16 vCPUs (AMD EPYC).", "a leg of a r²SCAN trajectory in VASP, 5 runs (109 atoms): 5,708 to 7,503 s each on 32 vCPUs (AMD EPYC, Intel Xeon).", "single points in VASP (r²SCAN, r²SCAN+rVV10, PBEsol, RPBE), 2 runs (108 to 109 atoms): 946 to 1,070 s each on 32 vCPUs (AMD EPYC, Intel Xeon).", "single points of a free atom or molecule in VASP, in several spin states (r²SCAN, r²SCAN+rVV10, PBEsol, RPBE) (1 atoms): 111 s on 16 vCPUs (AMD EPYC).", "r²SCAN single point in VASP, with Bader's charges by critic2 (108 atoms): 309 s on 32 vCPUs (AMD EPYC)."]}